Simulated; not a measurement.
{"series": "Adsorption of compounds of Al on bare rutile GeO₂(110)", "what_changes": "the ligands", "about": "These values are gathered from the members' own records, and the series may have further members that aren't given here. A pair of members is compared in the methods that have both. The methods disagree on it if two put it in opposite orders, each by more than any stated margin, and it's otherwise too close to tell if one is within that margin. Signs are counted likewise. A percentage is null where the mean size is within the margin. Agreement between methods doesn't show that they're right.", "quantities": [{"quantity": "adsorption energy, in eV", "methods_and_checks": ["Plane-wave PAW DFT, with one adsorbate in a periodic slab's cell. A learned potential proposed the poses, r²SCAN+rVV10 relaxed the best, and the other functionals took its lowest structure, which they relaxed again on metals and left as it was elsewhere, so another form may be lower in them. Each value is for the lowest structure found in which the adsorbate stays whole, counted from the clean slab and the free adsorbate, and is negative for binding. A member that reacted in every start, or in effect in its lowest structure, is missing. Reactions weren't searched for and no barrier was calculated, so a member with no remark on a lower product may be only metastable too. Members can also differ in their cell, as each one's coverage shows, and unlike surfaces in their slab's thickness and in how fully they're ended."], "members": [{"member": "AlCl3", "note": "0.9 per nm²; Al bonded to the surface's O at 1.94 Å; counted from the monomer, though its vapour can be largely dimers; its class is unchecked against measurements", "r²SCAN+rVV10": -2.7, "rev-vdW-DF2": -2.29, "RPBE-D3": -2.0, "HSE06-D3": -2.82, "ωB97M-V": -2.79}, {"member": "AlMe2Cl", "note": "0.9 per nm²; Al bonded to the surface's O at 1.86 Å; counted from the monomer, though its vapour can be largely dimers; the search also met a lower product of a reaction, at -3.75 eV in r²SCAN+rVV10; its class is unchecked against measurements", "r²SCAN+rVV10": -2.38, "rev-vdW-DF2": -2.07, "RPBE-D3": -1.89, "HSE06-D3": -2.45, "ωB97M-V": -2.43}, {"member": "AlMe3", "note": "0.9 per nm²; Al bonded to the surface's O at 1.99 Å; counted from the monomer, though its vapour can be largely dimers; the search also met a lower product of a reaction, at -3.90 eV in r²SCAN+rVV10; its class is unchecked against measurements; its own record has a doubt", "r²SCAN+rVV10": -1.3, "rev-vdW-DF2": -1.11, "RPBE-D3": -1.01, "HSE06-D3": -1.28}], "agreement": {"margin": 0.05, "all methods": {"on_each_member's_sign": {"agree": 3, "disagree": 0}, "on_each_pair's_order": {"agree": 3, "disagree": 0}}, "rev-vdW-DF2 against r²SCAN+rVV10": {"on_each_member's_sign": {"agree": 3, "disagree": 0}, "on_each_pair's_order": {"agree": 3, "disagree": 0}, "mean_difference": 0.303, "mean_absolute_difference_as_percent_of_the_mean_size": 14.3, "mean_absolute_difference_in_changes_between_members_as_percent_of_their_mean_size": 15.7}, "RPBE-D3 against r²SCAN+rVV10": {"on_each_member's_sign": {"agree": 3, "disagree": 0}, "on_each_pair's_order": {"agree": 3, "disagree": 0}, "mean_difference": 0.493, "mean_absolute_difference_as_percent_of_the_mean_size": 23.2, "mean_absolute_difference_in_changes_between_members_as_percent_of_their_mean_size": 29.3}, "HSE06-D3 against r²SCAN+rVV10": {"on_each_member's_sign": {"agree": 3, "disagree": 0}, "on_each_pair's_order": {"agree": 3, "disagree": 0}, "mean_difference": -0.0567, "mean_absolute_difference_as_percent_of_the_mean_size": 3.3, "mean_absolute_difference_in_changes_between_members_as_percent_of_their_mean_size": 10.0}, "ωB97M-V against r²SCAN+rVV10": {"on_each_member's_sign": {"agree": 2, "disagree": 0}, "on_each_pair's_order": {"agree": 1, "disagree": 0}, "mean_difference": -0.07, "mean_absolute_difference_as_percent_of_the_mean_size": 2.8, "mean_absolute_difference_in_changes_between_members_as_percent_of_their_mean_size": 12.5}}}]}